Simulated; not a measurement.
{"formula": "SrBiF7", "space_group": "P2_1/m", "property": "effective masses", "method": {"name": "r²SCAN without spin–orbit coupling or phonons, as the bare bands' conductivity masses, averaged over each edge's carriers at 300 K", "program": "The DFT code and BoltzTraP2 26.3.1", "known_error": "We have no test on bands as narrow as its holes', whose masses depend strongly on the functional, and whose real carriers often hop as small polarons, while in our tests the electrons' masses of 12 semiconductors were 8% off HSE06's."}, "notes": ["A carrier's mass is the harmonic mean over directions.", "The distance to the next band is the least at one k-point, among the states within 0.1 eV of the edge.", "Spin–orbit coupling on its heavy atoms can change the masses markedly.", "The remaining notes are on the crystal's structure and ground state.", "The gap of a halide in r²SCAN is typically 25 to 35% too narrow, by our tests."], "values": {"electron_mass_mₑ": 0.99, "electron_masses_by_direction_mₑ": {"at 7° from the normal to the ab plane": 0.93, "along b": 1.0, "at 7° from a": 1.0}, "electron_density_of_states_mass_mₑ": 0.94, "effective_density_of_conduction_states_at_300_K_per_cm3": 2.3e+19, "conduction_bottom_at": "Γ", "distance_to_the_next_conduction_band_eV": 0.54, "hole_mass_mₑ": 5.5, "hole_masses_by_direction_mₑ": {"along b": 3.2, "at 2° from [10−1]": 6.6, "at 21° from [101]": 13}, "hole_density_of_states_mass_mₑ": 5.5, "effective_density_of_valence_states_at_300_K_per_cm3": 3.3e+20, "valence_top_at": "Γ", "distance_to_the_next_valence_band_eV": 0.02}, "structure": {"cell": {"a": 4.922, "b": 7.392, "c": 6.813, "beta": 94.42}, "sites": [["Sr", "2e", 0.0373, 0.25, 0.3135], ["Bi", "2e", 0.4637, 0.25, 0.7824], ["F", "2e", 0.1445, 0.25, 0.9541], ["F", "2e", 0.5956, 0.25, 0.5014], ["F", "2e", 0.6415, 0.25, 0.068], ["F", "4f", 0.1884, 0.0728, 0.6334], ["F", "4f", 0.3121, 0.5202, 0.2051]], "relaxed_in": "r²SCAN", "starting_structure": "a guess, made by putting other elements into another crystal's structure, and relaxing or resizing it with learned potentials"}, "ground_state": {"method": "r²SCAN", "program": "dft", "energy_above_hull_meV_per_atom": 0, "magnetic_order": "none"}, "run_times": {"this_property": ["r²SCAN single point with band energies, 5 runs (18 atoms, 45 k-points): from 9 s (bands at 72 k-points) to 18 s (bands at 320 k-points) on 16 vCPUs (AMD EPYC), summing to 72 s.", "BoltzTraP2, band interpolation and Boltzmann transport (18 atoms, 12 bands, 440 irreducible k-points): 11 s on 4 vCPUs (AMD EPYC).", "Together these used 20 vCPU-minutes."]}}